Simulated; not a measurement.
{"material": "amorphous La₄₃Si₄₃Y₁₄ oxide", "family": "silicate, aluminate and oxynitride glasses", "design": {"Al": 0, "Mg": 0, "Sr": 0, "La": 43, "Y": 14, "Sc": 0, "Ta": 0, "Ti": 0, "nitrogen": 0}, "nominal_atomic_percent": {"La": 15.84, "Si": 15.84, "Y": 5.16, "O": 63.17}, "method": "One small cell of this glass, which a learned potential quenched from the melt. r²SCAN in the DFT code relaxed the atoms without spin, in a cell whose volume the potential had set, and HSE06 was run on the result. A gap lies between a cell's highest filled and lowest empty levels at Γ, so tail and defect states count. The formation energy is from the elements' crystals and O₂ and N₂ molecules, with no correction. The quench is many orders of magnitude faster than any real melt's, and the glass has no hydrogen or pores, so a deposited film may be denser or lighter. This composition may crystallise or unmix when it is really melted.", "check_against_measurements": "None of these values has been checked against measurements.", "atoms_in_the_cell": {"La": 12, "O": 48, "Si": 12, "Y": 4}, "shows_crystalline_order": false, "formation_energy_ev_per_atom": -3.421, "r2scan_gap_ev": 4.411, "hse06_gap_ev": 5.538, "relaxation": {"converged": true, "steps": 8, "energy_change_ev": -0.135, "largest_force_left_ev_per_angstrom": 0.039}, "structure_from_the_learned_potential": {"cubic_cell_side_angstrom": 10.343, "positions_angstrom": {"La": [[9.799, 9.303, 4.093], [7.66, 10.145, 7.403], [10.081, 5.497, 2.108], [4.003, 3.238, 9.36], [3.272, 9.544, 0.637], [5.206, 6.737, 8.514], [2.894, 3.489, 3.188], [6.548, 1.649, 4.325], [10.036, 2.339, 5.335], [7.766, 3.316, 8.482], [9.582, 6.187, 6.442], [1.031, 8.996, 7.646]], "O": [[4.473, 1.343, 0.204], [8.959, 8.245, 8.26], [7.674, 6.163, 2.739], [3.311, 5.564, 8.876], [9.512, 9.929, 1.365], [4.268, 5.998, 6.054], [4.274, 7.142, 0.957], [5.63, 4.388, 7.616], [8.613, 3.604, 1.156], [5.461, 7.764, 4.039], [1.473, 0.483, 4.561], [7.669, 2.096, 6.418], [10.023, 3.64, 7.44], [1.825, 3.222, 5.186], [3.019, 9.139, 3.081], [8.332, 5.731, 8.542], [0.783, 3.524, 2.386], [9.82, 10.328, 6.419], [6.949, 7.383, 9.985], [1.093, 8.959, 10.193], [7.557, 8.995, 3.218], [1.347, 4.082, 9.429], [5.667, 8.774, 7.523], [7.976, 7.832, 5.492], [3.679, 4.463, 1.1], [2.805, 6.018, 2.987], [6.699, 1.735, 1.609], [6.613, 5.095, 5.219], [3.423, 8.956, 8.696], [1.778, 6.186, 0.519], [0.888, 6.537, 8.258], [1.871, 2.017, 7.923], [0.838, 7.67, 5.594], [8.96, 1.386, 3.575], [3.864, 1.241, 3.842], [3.294, 9.388, 6.188], [1.958, 0.951, 1.981], [5.774, 9.662, 0.873], [6.213, 3.824, 0.087], [9.41, 7.283, 0.315], [6.442, 9.966, 5.312], [6.945, 1.079, 9.404], [0.364, 7.869, 2.361], [4.672, 3.306, 5.353], [9.003, 4.676, 4.374], [4.546, 0.907, 7.527], [6.685, 3.838, 2.945], [9.997, 2.055, 9.547]], "Si": [[4.292, 9.643, 7.474], [6.023, 0.828, 0.373], [5.218, 4.683, 6.033], [0.629, 2.871, 8.55], [7.044, 3.353, 1.376], [8.423, 7.152, 9.338], [7.483, 5.013, 3.85], [1.758, 5.671, 9.272], [2.573, 0.324, 3.369], [3.203, 5.993, 1.397], [6.786, 8.531, 4.599], [10.291, 8.591, 0.942]], "Y": [[10.037, 1.761, 1.511], [3.092, 1.651, 6.011], [6.356, 7.766, 1.8], [3.245, 7.545, 4.688]]}}, "structure_relaxed_by_dft": {"cubic_cell_side_angstrom": 10.343, "positions_angstrom": {"La": [[9.784, 9.278, 4.102], [7.66, 10.152, 7.428], [10.113, 5.463, 2.076], [4.001, 3.218, 9.305], [3.23, 9.523, 0.651], [5.26, 6.688, 8.573], [2.915, 3.423, 3.151], [6.623, 1.593, 4.26], [10.085, 2.307, 5.342], [7.802, 3.308, 8.474], [9.562, 6.184, 6.442], [1.021, 8.975, 7.648]], "O": [[4.416, 1.38, 0.25], [8.979, 8.257, 8.256], [7.692, 6.228, 2.754], [3.314, 5.524, 8.809], [9.462, 9.889, 1.375], [4.252, 5.926, 5.989], [4.339, 7.122, 0.968], [5.64, 4.359, 7.587], [8.606, 3.599, 1.106], [5.46, 7.774, 4.078], [1.465, 0.444, 4.616], [7.716, 2.071, 6.402], [10.035, 3.696, 7.426], [1.887, 3.172, 5.147], [2.98, 9.099, 3.098], [8.263, 5.773, 8.532], [0.765, 3.488, 2.365], [9.808, 10.323, 6.43], [6.98, 7.471, 10.003], [1.059, 8.994, 10.202], [7.468, 9.135, 3.266], [1.293, 4.132, 9.495], [5.649, 8.692, 7.536], [7.974, 7.887, 5.479], [3.683, 4.45, 1.061], [2.832, 5.997, 2.968], [6.662, 1.789, 1.605], [6.643, 5.114, 5.219], [3.418, 8.889, 8.727], [1.848, 6.247, 0.497], [0.881, 6.537, 8.268], [1.918, 2.145, 7.924], [0.792, 7.64, 5.588], [8.962, 1.393, 3.56], [3.84, 1.193, 3.842], [3.291, 9.335, 6.215], [1.9, 0.891, 2.02], [5.753, 9.706, 0.877], [6.217, 3.901, 0.062], [9.432, 7.249, 0.302], [6.38, 9.989, 5.401], [6.889, 1.158, 9.414], [0.355, 7.847, 2.358], [4.752, 3.252, 5.318], [9.026, 4.706, 4.34], [4.509, 0.838, 7.611], [6.704, 3.885, 2.932], [9.998, 2.064, 9.48]], "Si": [[4.282, 9.577, 7.507], [5.976, 0.876, 0.381], [5.24, 4.646, 5.999], [0.637, 2.942, 8.546], [7.028, 3.4, 1.36], [8.43, 7.179, 9.34], [7.503, 5.054, 3.842], [1.782, 5.693, 9.27], [2.537, 0.28, 3.403], [3.253, 5.979, 1.388], [6.75, 8.587, 4.638], [10.279, 8.574, 0.95]], "Y": [[9.994, 1.733, 1.5], [3.151, 1.617, 6.0], [6.399, 7.84, 1.818], [3.277, 7.512, 4.694]]}}, "run_times": ["a learned potential's quench at 7 K/ps in LAMMPS, 4 melts to a run, 4 runs (399 to 402 atoms): 3,776 to 4,714 s each on 4 vCPUs (AMD EPYC).", "a learned potential's quench of 6 small cells in LAMMPS (79 atoms): 317 s on 4 vCPUs (AMD EPYC).", "r²SCAN relaxation, 6 runs (76 to 79 atoms): 35 to 149 s each on 16 vCPUs (AMD EPYC, Intel Xeon).", "r²SCAN single point, 6 runs (76 to 79 atoms): 7 to 12 s each on 16 vCPUs (AMD EPYC, Intel Xeon).", "HSE06 single point, 6 runs (76 to 79 atoms): 18 to 42 s each on 16 vCPUs (AMD EPYC, Intel Xeon)."]}